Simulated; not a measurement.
{"material": "amorphous Si₈₀Al₂₀ oxynitride with 7% N", "family": "silicate, aluminate and oxynitride glasses", "design": {"Al": 20, "Mg": 0, "Sr": 0, "La": 0, "Y": 0, "Sc": 0, "Ta": 0, "Ti": 0, "nitrogen": 7}, "nominal_atomic_percent": {"Si": 28.21, "Al": 7.05, "O": 60.2, "N": 4.53}, "method": "One small cell of this glass, which a learned potential quenched from the melt. r²SCAN in the DFT code relaxed the atoms without spin, in a cell whose volume the potential had set, and HSE06 was run on the result. A gap lies between a cell's highest filled and lowest empty levels at Γ, so tail and defect states count. The formation energy is from the elements' crystals and O₂ and N₂ molecules, with no correction. The quench is many orders of magnitude faster than any real melt's, and the glass has no hydrogen or pores, so a deposited film may be denser or lighter. This composition may crystallise, unmix or lose nitrogen when it is really melted.", "check_against_measurements": "None of these values has been checked against measurements.", "atoms_in_the_cell": {"Al": 6, "N": 4, "O": 49, "Si": 23}, "shows_crystalline_order": false, "formation_energy_ev_per_atom": -2.747, "r2scan_gap_ev": 4.38, "hse06_gap_ev": 5.377, "relaxation": {"converged": true, "steps": 7, "energy_change_ev": -0.086, "largest_force_left_ev_per_angstrom": 0.054}, "structure_from_the_learned_potential": {"cubic_cell_side_angstrom": 10.53, "positions_angstrom": {"Al": [[5.781, 5.745, 2.349], [2.364, 5.611, 2.118], [1.063, 7.201, 4.647], [2.764, 9.659, 1.19], [8.944, 5.886, 4.049], [2.457, 0.355, 6.568]], "N": [[9.842, 7.43, 4.176], [5.837, 3.186, 5.246], [5.628, 1.29, 8.456], [8.246, 2.05, 9.55]], "O": [[4.476, 7.785, 6.109], [5.851, 5.639, 6.326], [6.347, 1.215, 0.628], [2.3, 9.25, 2.765], [6.028, 4.416, 10.202], [9.886, 8.053, 0.585], [5.428, 1.693, 2.983], [0.181, 2.913, 3.899], [1.968, 10.127, 5.153], [8.29, 8.948, 2.504], [3.602, 4.778, 9.522], [2.118, 2.913, 8.697], [3.995, 1.406, 6.217], [8.573, 9.715, 5.139], [1.804, 5.292, 7.663], [1.942, 1.285, 3.063], [1.226, 7.444, 6.334], [8.067, 5.009, 5.228], [6.187, 10.3, 6.207], [1.51, 6.459, 0.862], [9.13, 0.075, 0.694], [8.568, 4.66, 9.777], [1.813, 8.956, 10.527], [0.305, 1.537, 9.914], [10.464, 10.061, 3.471], [5.412, 6.607, 3.801], [6.961, 7.85, 5.446], [0.573, 7.232, 8.984], [4.016, 0.237, 1.132], [9.244, 4.765, 2.805], [5.459, 8.466, 8.609], [7.855, 8.9, 7.703], [4.19, 5.443, 1.454], [2.123, 6.332, 3.668], [7.008, 6.229, 1.17], [7.515, 3.769, 7.467], [8.025, 2.484, 3.632], [7.462, 8.9, 10.375], [3.02, 7.532, 8.273], [9.567, 2.514, 1.482], [2.035, 3.901, 2.273], [10.088, 3.169, 8.017], [3.897, 3.867, 7.011], [1.132, 0.99, 7.417], [2.911, 3.128, 4.653], [3.802, 9.942, 7.409], [6.239, 4.137, 2.707], [7.202, 6.639, 9.085], [4.274, 2.827, 0.772]], "Si": [[4.214, 8.322, 7.603], [7.428, 9.225, 6.148], [8.694, 9.084, 0.924], [4.942, 1.495, 1.43], [9.279, 8.998, 3.829], [5.115, 0.524, 7.145], [6.67, 1.508, 9.63], [9.373, 3.169, 2.958], [1.514, 10.343, 3.643], [5.639, 6.921, 5.348], [0.746, 2.125, 8.474], [9.45, 1.553, 0.207], [6.861, 4.377, 6.093], [0.842, 7.644, 0.022], [4.168, 3.006, 5.683], [7.04, 8.225, 8.964], [6.417, 2.854, 3.629], [4.498, 4.33, 0.235], [1.593, 6.889, 7.779], [2.869, 4.23, 8.204], [1.774, 2.873, 3.458], [7.254, 5.518, 10.268], [8.613, 3.484, 8.636]]}}, "structure_relaxed_by_dft": {"cubic_cell_side_angstrom": 10.53, "positions_angstrom": {"Al": [[5.784, 5.732, 2.355], [2.345, 5.62, 2.131], [1.072, 7.188, 4.655], [2.706, 9.723, 1.173], [8.953, 5.878, 4.039], [2.443, 0.364, 6.57]], "N": [[9.856, 7.425, 4.16], [5.821, 3.215, 5.221], [5.666, 1.264, 8.457], [8.266, 2.039, 9.551]], "O": [[4.447, 7.753, 6.113], [5.854, 5.63, 6.386], [6.35, 1.238, 0.634], [2.26, 9.244, 2.735], [6.026, 4.444, 10.204], [9.875, 8.031, 0.581], [5.408, 1.695, 2.976], [0.18, 2.881, 3.917], [1.993, 10.154, 5.133], [8.294, 8.946, 2.495], [3.604, 4.793, 9.518], [2.132, 2.914, 8.684], [4.0, 1.408, 6.241], [8.549, 9.711, 5.128], [1.81, 5.308, 7.655], [1.934, 1.278, 2.999], [1.233, 7.469, 6.341], [8.032, 5.006, 5.192], [6.167, 10.264, 6.198], [1.538, 6.498, 0.868], [9.199, 0.055, 0.693], [8.558, 4.66, 9.769], [1.778, 8.994, 10.507], [0.33, 1.559, 9.935], [10.458, 10.067, 3.494], [5.436, 6.557, 3.835], [6.953, 7.815, 5.489], [0.562, 7.226, 8.983], [4.005, 0.253, 1.101], [9.284, 4.745, 2.819], [5.473, 8.47, 8.581], [7.867, 8.914, 7.702], [4.194, 5.452, 1.455], [2.144, 6.319, 3.699], [7.033, 6.237, 1.19], [7.523, 3.752, 7.452], [8.012, 2.473, 3.643], [7.459, 8.944, 10.361], [3.012, 7.551, 8.301], [9.557, 2.501, 1.505], [2.025, 3.906, 2.288], [10.094, 3.187, 8.028], [3.887, 3.882, 6.991], [1.113, 0.985, 7.425], [2.891, 3.076, 4.656], [3.791, 9.938, 7.408], [6.251, 4.118, 2.668], [7.219, 6.659, 9.104], [4.276, 2.84, 0.767]], "Si": [[4.205, 8.314, 7.603], [7.423, 9.204, 6.15], [8.697, 9.076, 0.916], [4.938, 1.504, 1.42], [9.277, 8.994, 3.828], [5.119, 0.506, 7.147], [6.706, 1.475, 9.635], [9.37, 3.147, 2.984], [1.514, 10.356, 3.626], [5.629, 6.893, 5.382], [0.745, 2.136, 8.481], [9.465, 1.549, 0.221], [6.855, 4.38, 6.094], [0.837, 7.656, 0.015], [4.158, 3.005, 5.671], [7.052, 8.243, 8.954], [6.414, 2.85, 3.605], [4.502, 4.347, 0.238], [1.593, 6.905, 7.788], [2.87, 4.241, 8.2], [1.759, 2.852, 3.443], [7.26, 5.531, 10.281], [8.613, 3.483, 8.633]]}}, "run_times": ["a learned potential's quench at 7 K/ps in LAMMPS, 4 melts to a run, 4 runs (397 to 400 atoms): 3,677 to 3,859 s each on 4 vCPUs (AMD EPYC).", "a learned potential's quench of 6 small cells in LAMMPS (82 atoms): 475 s on 4 vCPUs (AMD EPYC).", "r²SCAN relaxation, 6 runs (77 to 82 atoms): 20 to 56 s each on 16 vCPUs (AMD EPYC, Intel Xeon).", "r²SCAN single point, 6 runs (77 to 82 atoms): 6 to 14 s each on 16 vCPUs (AMD EPYC, Intel Xeon).", "HSE06 single point, 6 runs (77 to 82 atoms): 13 to 30 s each on 16 vCPUs (AMD EPYC, Intel Xeon)."]}